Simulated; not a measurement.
{"material": "amorphous Si₈₃Ta₁₇ oxynitride with 12% N", "family": "silicate, aluminate and oxynitride glasses", "design": {"Al": 0, "Mg": 0, "Sr": 0, "La": 0, "Y": 0, "Sc": 0, "Ta": 17, "Ti": 0, "nitrogen": 12}, "nominal_atomic_percent": {"Si": 27.98, "Ta": 5.73, "O": 58.34, "N": 7.96}, "method": "One small cell of this glass, which a learned potential quenched from the melt. r²SCAN in the DFT code relaxed the atoms without spin, in a cell whose volume the potential had set, and HSE06 was run on the result. A gap lies between a cell's highest filled and lowest empty levels at Γ, so tail and defect states count. The formation energy is from the elements' crystals and O₂ and N₂ molecules, with no correction. The quench is many orders of magnitude faster than any real melt's, and the glass has no hydrogen or pores, so a deposited film may be denser or lighter. This composition may crystallise, unmix or lose nitrogen when it is really melted.", "check_against_measurements": "None of these values has been checked against measurements.", "atoms_in_the_cell": {"N": 7, "O": 48, "Si": 23, "Ta": 5}, "shows_crystalline_order": false, "formation_energy_ev_per_atom": -2.607, "r2scan_gap_ev": 2.247, "hse06_gap_ev": 3.192, "relaxation": {"converged": true, "steps": 7, "energy_change_ev": -0.228, "largest_force_left_ev_per_angstrom": 0.043}, "structure_from_the_learned_potential": {"cubic_cell_side_angstrom": 10.709, "positions_angstrom": {"N": [[6.282, 9.495, 5.558], [4.031, 10.5, 8.2], [6.874, 0.684, 7.966], [10.045, 5.854, 9.578], [3.262, 8.577, 10.399], [1.165, 4.529, 0.904], [2.02, 5.071, 3.609]], "O": [[3.213, 2.247, 3.774], [9.312, 3.689, 1.117], [6.336, 8.261, 3.287], [1.878, 6.387, 9.788], [7.554, 2.315, 3.028], [5.42, 7.111, 0.674], [3.627, 7.952, 5.382], [7.19, 10.583, 2.185], [6.52, 7.015, 6.733], [5.182, 1.698, 2.093], [5.494, 3.498, 3.995], [9.457, 1.13, 4.471], [10.378, 4.86, 5.014], [7.865, 3.922, 5.107], [4.05, 10.635, 4.443], [2.345, 8.117, 7.79], [0.492, 2.268, 2.361], [4.491, 2.115, 8.774], [7.251, 2.127, 0.489], [2.996, 6.416, 1.43], [1.739, 1.467, 8.452], [6.992, 4.884, 0.598], [0.245, 7.185, 4.007], [3.979, 8.625, 2.436], [5.295, 8.227, 8.631], [3.758, 3.947, 1.884], [8.539, 8.332, 1.724], [8.918, 5.039, 7.197], [8.367, 6.52, 5.025], [9.005, 7.82, 7.397], [8.66, 9.65, 9.332], [0.43, 8.51, 9.549], [0.225, 9.87, 2.542], [3.333, 1.686, 6.379], [8.455, 10.229, 6.618], [5.89, 5.761, 9.091], [8.356, 3.699, 9.376], [0.052, 3.509, 8.324], [0.257, 2.098, 10.523], [0.189, 7.072, 1.148], [9.773, 1.079, 8.356], [1.643, 6.293, 6.023], [5.471, 10.441, 10.19], [7.77, 7.209, 10.136], [8.67, 8.96, 4.08], [6.674, 1.54, 5.387], [4.056, 6.231, 7.276], [1.545, 0.574, 4.827]], "Si": [[2.473, 4.987, 2.056], [0.627, 5.891, 0.006], [2.877, 7.123, 6.604], [7.6, 9.132, 2.808], [6.916, 0.209, 6.258], [0.279, 2.011, 8.904], [3.068, 1.132, 4.904], [6.508, 6.249, 10.527], [0.15, 3.169, 1.047], [9.529, 4.551, 8.601], [1.972, 7.952, 9.377], [8.89, 5.065, 5.577], [6.926, 2.832, 4.425], [4.411, 2.904, 2.915], [5.431, 0.749, 8.871], [3.267, 1.29, 7.954], [3.928, 7.673, 1.093], [8.5, 0.095, 8.226], [0.973, 5.775, 4.606], [5.442, 6.781, 7.915], [4.434, 9.36, 9.41], [6.781, 1.439, 1.904], [7.944, 3.602, 0.233]], "Ta": [[10.246, 8.126, 2.563], [0.188, 0.838, 3.552], [9.338, 7.805, 9.222], [7.834, 8.141, 5.881], [4.754, 8.926, 4.242]]}}, "structure_relaxed_by_dft": {"cubic_cell_side_angstrom": 10.709, "positions_angstrom": {"N": [[6.298, 9.489, 5.543], [4.007, 10.517, 8.178], [6.86, 0.679, 7.971], [10.033, 5.875, 9.588], [3.25, 8.559, 10.383], [1.162, 4.526, 0.914], [2.003, 5.044, 3.617]], "O": [[3.206, 2.243, 3.776], [9.301, 3.735, 1.132], [6.311, 8.287, 3.273], [1.878, 6.368, 9.792], [7.589, 2.346, 3.05], [5.411, 7.118, 0.672], [3.641, 7.964, 5.356], [7.21, 10.599, 2.211], [6.582, 7.065, 6.778], [5.22, 1.705, 2.137], [5.494, 3.485, 4.032], [9.484, 0.883, 4.297], [10.387, 4.832, 5.089], [7.883, 3.913, 5.144], [4.044, 10.662, 4.505], [2.392, 8.088, 7.796], [0.457, 2.256, 2.349], [4.487, 2.116, 8.803], [7.266, 2.144, 0.518], [2.999, 6.402, 1.444], [1.726, 1.507, 8.465], [6.981, 4.903, 0.578], [0.214, 7.127, 3.975], [3.953, 8.605, 2.445], [5.275, 8.234, 8.616], [3.767, 3.939, 1.899], [8.53, 8.342, 1.692], [8.872, 5.076, 7.241], [8.374, 6.515, 5.048], [9.091, 7.844, 7.376], [8.653, 9.663, 9.327], [0.431, 8.489, 9.485], [0.332, 9.781, 2.555], [3.365, 1.761, 6.411], [8.449, 10.221, 6.627], [5.833, 5.751, 9.079], [8.36, 3.684, 9.388], [0.038, 3.54, 8.309], [0.207, 2.127, 10.516], [0.188, 7.077, 1.131], [9.757, 1.109, 8.351], [1.645, 6.318, 6.016], [5.454, 10.422, 10.161], [7.706, 7.203, 10.027], [8.682, 8.906, 4.046], [6.704, 1.534, 5.393], [4.102, 6.231, 7.199], [1.535, 0.631, 4.91]], "Si": [[2.475, 4.972, 2.071], [0.626, 5.873, 0.001], [2.901, 7.12, 6.58], [7.597, 9.121, 2.787], [6.904, 0.199, 6.266], [0.262, 2.05, 8.901], [3.06, 1.177, 4.953], [6.47, 6.247, 10.5], [0.124, 3.181, 1.056], [9.514, 4.565, 8.624], [1.97, 7.919, 9.368], [8.891, 5.073, 5.625], [6.937, 2.842, 4.443], [4.422, 2.903, 2.937], [5.404, 0.74, 8.862], [3.252, 1.319, 7.977], [3.911, 7.666, 1.084], [8.494, 0.113, 8.232], [0.966, 5.741, 4.622], [5.446, 6.794, 7.905], [4.399, 9.36, 9.378], [6.815, 1.46, 1.94], [7.946, 3.625, 0.244]], "Ta": [[10.24, 8.094, 2.565], [0.286, 0.772, 3.493], [9.318, 7.827, 9.212], [7.863, 8.158, 5.879], [4.725, 8.965, 4.217]]}}, "run_times": ["a learned potential's quench at 7 K/ps in LAMMPS, 4 melts to a run, 4 runs (398 to 403 atoms): 3,013 to 4,165 s each on 4 vCPUs (AMD EPYC, Intel Xeon).", "a learned potential's quench of 6 small cells in LAMMPS (77 atoms): 168 s on 4 vCPUs (Intel Xeon).", "r²SCAN relaxation, 6 runs (77 to 83 atoms): 25 to 144 s each on 16 vCPUs (AMD EPYC, Intel Xeon).", "r²SCAN single point, 6 runs (77 to 83 atoms): 6 to 9 s each on 16 vCPUs (AMD EPYC, Intel Xeon).", "HSE06 single point, 6 runs (77 to 83 atoms): 13 to 19 s each on 16 vCPUs (AMD EPYC, Intel Xeon)."]}